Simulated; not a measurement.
{"material": "Fd-3m Si(100) on P6₃mc MgTe(11-20)", "family": "junctions of semiconductors and insulators", "design": {"substrate": "MgTe", "film": "Si", "fit": 1}, "method": "One abrupt interface between two stoichiometric slabs in vacuum, at 0 K, with the film strained to the substrate. Each crystal was relaxed beforehand in r²SCAN+rVV10 in VASP. The learned potential PET-MAD ranked its faces and endings, and with D3 chose the arrangement, and but for a ferromagnet set the film's thinning and inner displacements and each slab's far face, which DFT holds as they are. r²SCAN+rVV10 in our DFT code (PAW, 480 eV, dipole correction) relaxed up to 6 Å on each side of the interface, and the same atoms of each slab alone, for up to three pairs of endings. The values are those of the pair with the highest work of separation less what its two cuts cost in the potential. Band edges are those of the unstrained bulk crystals in HSE06, plus any spin–orbit shift from r²SCAN in VASP, lined up by the atoms' potentials in each slab's middle, and followed to the interface along any field there.", "check_against_measurements": {"summary": "The valence offsets were compared with published measurements on 103 pairs, whatever face was measured, and the conduction offsets on 40, many of them derived from measured gaps. They were 0.91 and 0.93 eV off (root mean square). Half of the valence offsets were within 0.38 eV, but 19 missed by over 1 eV, and the worst by 3.9 eV. Sorted afterwards, those with a face that is said to be made neutral by a partly filled plane, or with a warning of a field, did no better than predicting no change, and those with a gap of over 6 eV were about 1.2 eV off. The work and the dipole are unchecked. About a fifth of the library was added after this comparison: most of its magnets, ordered alloys and semimetals, every crystal of over 24 atoms, and those with Pr, Nd or a noble gas.", "properties": {"valence offset": {"bar": "missed, with a mean error in a change of 0.92 eV, against a bar of 0.35 and 1.76 for predicting no change", "least_change_taken_as_resolved": "0.95 eV"}, "conduction offset": {"bar": "missed, with a mean error in a change of 0.70 eV, against a bar of 0.35 and 1.42 for predicting no change", "least_change_taken_as_resolved": "0.95 eV"}}}, "known_limit": "Our DFT code often warns that a k-mesh, which is shifted off Γ, lacks the crystal's symmetry. For 107 bulk crystals with that warning, the HSE06 gaps were within 0.1 eV of VASP's. Its effect on the slabs is untested. A slab of diamond, Si, Ge or a Si–Ge alloy has its far face, away from the interface, capped with hydrogen, which the counts of atoms include.", "warnings": ["Nothing tests whether the two crystals would react, or whether this interface could be grown. Other faces, endings or oxygen contents can give very different values."], "substrate": {"formula": "MgTe", "space_group": "P6_3mc", "lattice_lengths_A": [4.554, 4.554, 7.436], "face": "(11-20)", "cells_in_the_ending": 1, "outer_planes_before_relaxing": "Mg₂Te₂, Mg₂Te₂ at 2.3 Å", "hse06_gap_eV": 3.11, "spin_orbit_coupling_included": true, "bare_ionisation_energy_eV": 6.21, "bare_electron_affinity_eV": 3.1}, "film": {"formula": "Si", "space_group": "Fd-3m", "lattice_lengths_A": [5.431, 5.431, 5.431], "face": "(100)", "cells_in_the_ending": 1, "outer_planes_before_relaxing": "Si, Si at 1.4 Å, Si at 2.7 Å", "hse06_gap_eV": 1.12, "spin_orbit_coupling_included": false, "bare_ionisation_energy_eV": 5.38, "bare_electron_affinity_eV": 4.26}, "fit": "4 cells of Si(100) on 1 of MgTe(11-20), with [01-1] along [0001], in 58.7 Å² and 108 atoms; the film is strained by +2.7% and −3.2% in the plane and +0.2% along its normal", "values": {"valence_offset_eV": 1.37, "conduction_offset_eV": -0.63, "work_of_separation_J_per_m2": 1.24, "shortest_distance_across_A": 2.58, "interface_dipole_eV": 0.53, "alignment": "straddling (type I), with the lower conduction edge in Si and the higher valence edge in Si"}, "standard_errors": {}, "definitions": {"valence_offset_eV": "The film's valence edge less the substrate's.", "conduction_offset_eV": "The film's conduction edge less the substrate's.", "work_of_separation_J_per_m2": "The energy to part the interface into two relaxed slabs, with the film still strained.", "shortest_distance_across_A": "The shortest distance between an atom of the substrate and one of the film.", "interface_dipole_eV": "How far joining raises the film's levels against the substrate's, from where a common vacuum level puts them."}, "search": ["the learned potential PET-MAD, with D3's dispersion, relaxed 32 placings, and has a work of separation of 1.25 J/m² for this one", "MgTe ends, before relaxing and in one cell of its face, in Mg₂Te₂, Mg₂Te₂ at 2.3 Å", "Si ends, before relaxing and in one cell of its face, in Si, Si at 1.4 Å, Si at 2.7 Å"], "other_endings": [], "bonding": "shortest distance across 2.58 Å (Si–Mg, the film's atom first); contacts within 1.17 times their covalent radii and 0.7 Å of both atoms' shortest: Si–Mg 3.4 per nm² at 2.58 Å, Si–Te 3.4 per nm² at 2.64 Å", "structure": {"cell_A": [[7.436, 0.0, 0.0], [0.0, 7.888, 0.0], [0.0, 0.0, 56.0]], "symbols": "Mg Mg Te Te Mg Mg Te Te Mg Mg Te Te Mg Mg Te Te Mg Mg Te Te Mg Mg Te Te Mg Mg Te Te Mg Mg Te Te Si Si Si Si Si Si Si Si Si Si Si Si Si Si Si Si Si H H Si Si Si Si Si Si Si Si Si Si Si Si Si Si Si Si Si H H Si Si Si Si Si Si Si Si Si Si Si Si Si Si Si Si Si H H Si Si Si Si Si Si Si Si Si Si Si Si Si Si Si Si Si H H", "substrate_atoms": 32, "positions_from_the_learned_potential_A": [[7.11, 0.87, 8.06], [3.4, 7.03, 8.06], [4.57, 1.47, 7.34], [0.86, 6.43, 7.34], [0.06, 5.28, 9.72], [3.77, 2.61, 9.73], [4.67, 5.27, 9.79], [0.95, 2.62, 9.8], [0.02, 1.31, 12.07], [3.74, 6.57, 12.07], [4.66, 1.31, 12.07], [0.95, 6.57, 12.07], [0.02, 5.26, 14.35], [3.74, 2.63, 14.35], [4.66, 5.26, 14.35], [0.95, 2.63, 14.35], [0.02, 1.31, 16.63], [3.74, 6.57, 16.63], [4.66, 1.31, 16.63], [0.95, 6.57, 16.63], [7.43, 5.22, 18.85], [3.71, 2.68, 18.84], [4.65, 5.3, 18.95], [0.93, 2.6, 18.94], [7.43, 1.22, 21.18], [3.71, 6.7, 21.18], [4.66, 1.42, 21.14], [0.94, 6.5, 21.13], [0.08, 5.27, 23.48], [3.8, 2.66, 23.48], [4.67, 5.4, 23.5], [0.95, 2.53, 23.5], [0.46, 2.0, 47.25], [0.78, 3.97, 46.01], [6.36, 3.97, 44.6], [6.32, 2.0, 43.29], [0.75, 1.99, 41.89], [0.75, 3.96, 40.57], [6.32, 3.96, 39.17], [6.32, 1.99, 37.84], [0.75, 1.99, 36.44], [0.75, 3.96, 35.12], [6.32, 3.96, 33.72], [6.32, 1.99, 32.4], [0.75, 1.99, 31.0], [0.75, 3.96, 29.6], [6.33, 3.98, 28.14], [6.28, 1.88, 26.93], [0.76, 1.21, 25.76], [0.94, 2.0, 48.66], [6.42, 2.0, 47.41], [4.18, 2.0, 47.25], [4.5, 3.97, 46.01], [2.64, 3.97, 44.6], [2.61, 2.0, 43.29], [4.46, 1.99, 41.89], [4.46, 3.96, 40.57], [2.6, 3.96, 39.17], [2.6, 1.99, 37.84], [4.46, 1.99, 36.44], [4.46, 3.96, 35.12], [2.6, 3.96, 33.72], [2.6, 1.99, 32.4], [4.46, 1.99, 31.0], [4.47, 3.97, 29.6], [2.61, 3.96, 28.14], [2.66, 1.84, 26.96], [4.47, 1.28, 25.56], [4.66, 2.0, 48.66], [2.7, 2.0, 47.41], [0.46, 5.94, 47.25], [0.78, 0.03, 46.01], [6.36, 0.02, 44.6], [6.32, 5.94, 43.29], [0.75, 5.94, 41.89], [0.75, 0.02, 40.57], [6.32, 0.02, 39.17], [6.32, 5.94, 37.84], [0.75, 5.94, 36.44], [0.75, 0.02, 35.12], [6.32, 0.02, 33.72], [6.32, 5.94, 32.4], [0.75, 5.94, 31.0], [0.74, 0.02, 29.76], [6.32, 0.05, 28.41], [6.38, 6.09, 26.96], [0.75, 6.65, 25.56], [0.94, 5.95, 48.66], [6.42, 5.95, 47.41], [4.18, 5.94, 47.25], [4.5, 0.03, 46.01], [2.64, 0.02, 44.6], [2.61, 5.94, 43.29], [4.46, 5.94, 41.89], [4.46, 0.02, 40.57], [2.6, 0.02, 39.17], [2.6, 5.94, 37.84], [4.46, 5.94, 36.44], [4.46, 0.02, 35.12], [2.6, 0.02, 33.72], [2.6, 5.94, 32.4], [4.46, 5.94, 31.0], [4.46, 0.02, 29.76], [2.6, 0.0, 28.41], [2.57, 6.06, 26.93], [4.48, 6.72, 25.76], [4.66, 5.95, 48.66], [2.7, 5.95, 47.41]], "relaxed_positions_A": [[7.11, 0.87, 8.06], [3.4, 7.03, 8.06], [4.57, 1.47, 7.34], [0.86, 6.43, 7.34], [0.06, 5.28, 9.72], [3.77, 2.61, 9.73], [4.67, 5.27, 9.79], [0.95, 2.62, 9.8], [0.02, 1.31, 12.07], [3.74, 6.57, 12.07], [4.66, 1.31, 12.07], [0.95, 6.57, 12.07], [0.02, 5.26, 14.35], [3.74, 2.63, 14.35], [4.66, 5.26, 14.35], [0.95, 2.63, 14.35], [0.02, 1.31, 16.63], [3.74, 6.57, 16.63], [4.66, 1.31, 16.63], [0.95, 6.57, 16.63], [7.43, 5.22, 18.86], [3.72, 2.68, 18.86], [4.65, 5.3, 18.93], [0.93, 2.6, 18.93], [7.44, 1.22, 21.19], [3.72, 6.69, 21.19], [4.66, 1.41, 21.13], [0.94, 6.5, 21.12], [0.09, 5.28, 23.49], [3.81, 2.65, 23.48], [4.66, 5.4, 23.5], [0.94, 2.52, 23.5], [0.46, 2.0, 47.28], [0.78, 3.97, 46.03], [6.36, 3.97, 44.63], [6.32, 2.0, 43.32], [0.75, 1.99, 41.92], [0.75, 3.97, 40.6], [6.32, 3.97, 39.19], [6.32, 1.99, 37.87], [0.75, 1.99, 36.47], [0.75, 3.97, 35.15], [6.32, 3.97, 33.75], [6.32, 1.99, 32.43], [0.75, 1.99, 31.03], [0.75, 3.96, 29.62], [6.33, 3.98, 28.16], [6.28, 1.88, 26.94], [0.76, 1.21, 25.78], [0.94, 2.0, 48.69], [6.42, 2.01, 47.44], [4.18, 2.0, 47.28], [4.5, 3.97, 46.03], [2.64, 3.97, 44.63], [2.61, 2.0, 43.32], [4.46, 1.99, 41.92], [4.46, 3.97, 40.6], [2.61, 3.97, 39.19], [2.61, 1.99, 37.87], [4.46, 1.99, 36.47], [4.46, 3.97, 35.15], [2.61, 3.97, 33.75], [2.61, 1.99, 32.43], [4.46, 1.99, 31.03], [4.47, 3.97, 29.62], [2.61, 3.95, 28.16], [2.66, 1.84, 26.98], [4.47, 1.27, 25.57], [4.66, 2.0, 48.69], [2.7, 2.01, 47.44], [0.46, 5.95, 47.28], [0.78, 0.03, 46.03], [6.36, 0.02, 44.63], [6.32, 5.94, 43.32], [0.75, 5.94, 41.92], [0.75, 0.02, 40.6], [6.32, 0.02, 39.19], [6.32, 5.94, 37.87], [0.75, 5.94, 36.47], [0.75, 0.02, 35.15], [6.32, 0.02, 33.75], [6.32, 5.94, 32.43], [0.75, 5.94, 31.03], [0.74, 0.02, 29.78], [6.32, 0.05, 28.42], [6.38, 6.09, 26.98], [0.75, 6.66, 25.57], [0.94, 5.95, 48.69], [6.42, 5.95, 47.44], [4.18, 5.95, 47.28], [4.5, 0.03, 46.03], [2.64, 0.02, 44.63], [2.61, 5.94, 43.32], [4.46, 5.94, 41.92], [4.46, 0.02, 40.6], [2.61, 0.02, 39.19], [2.61, 5.94, 37.87], [4.46, 5.94, 36.47], [4.46, 0.02, 35.15], [2.61, 0.02, 33.75], [2.61, 5.94, 32.43], [4.46, 5.94, 31.03], [4.46, 0.02, 29.78], [2.6, -0.0, 28.42], [2.56, 6.05, 26.94], [4.47, 6.72, 25.78], [4.66, 5.95, 48.69], [2.7, 5.95, 47.44]], "largest_force_eV_per_A": 0.022}, "run_times": ["structure search with the learned potential PET-MAD and D3 (108 atoms): 186 s on 16 vCPUs (Intel Xeon).", "r²SCAN+rVV10 potentials and edges of a bulk crystal in our DFT code, 2 runs (2 to 4 atoms): 5 to 13 s each on 16 vCPUs (AMD EPYC, Intel Xeon).", "HSE06 band edges of a bulk crystal in our DFT code, 2 runs (2 to 4 atoms): 6 to 11 s each on 16 vCPUs (AMD EPYC, Intel Xeon).", "r²SCAN+rVV10 relaxation of a slab in our DFT code, 3 runs (32 to 108 atoms): 40 to 61 s each on 16 vCPUs (AMD EPYC, Intel Xeon).", "r²SCAN+rVV10 single point of a slab in our DFT code, 3 runs (32 to 108 atoms): 31 to 91 s each on 16 vCPUs (AMD EPYC)."]}